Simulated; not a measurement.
{"formula": "BiMgO3", "space_group": "R-3", "property": "elastic stiffness", "method": {"name": "r²SCAN, from the stresses under strains of about 1% with the atoms relaxed, at 0 K", "program": "dft", "known_error": "In our tests of r²SCAN on semiconductors and insulators without moments, the bulk modulus was typically 6% from the measured one (167 crystals), and the shear modulus 4%, mostly too high (57)."}, "notes": ["The constants are the independent ones, in Voigt's notation, with x along a and y in the plane of a and b.", "The first three moduli are a polycrystal's, as Hill's means of Reuss's and Voigt's bounds, and they give the sound speeds and the Debye temperature. The hydrostatic bulk modulus is a single crystal's, in the limit of zero pressure. The minimum conductivity is Cahill's estimate of what vibrations alone would carry in the same solid fully disordered, at high temperature, and isn't the crystal's.", "An elastically stable crystal can still have unstable vibrations.", "The values leave out spin–orbit coupling.", "The remaining notes are on the crystal's structure and ground state.", "The gap in r²SCAN is typically 20 to 30% too narrow, by our tests."], "caution": "The crystal's structure or ground state is in some doubt; see the notes after the results.", "structure": {"cell": {"a": 5.568, "c": 15.047}, "sites": [["Bi", "3a", 0, 0, 0], ["Bi", "3b", 0, 0, 0.5], ["Mg", "6c", 0, 0, 0.1986], ["O", "18f", 0.0157, 0.2981, 0.9088]], "relaxed_in": "r²SCAN", "starting_structure": "a guess, made by putting other elements into another crystal's structure, and relaxing or resizing it with learned potentials"}, "values": {"bulk_modulus_GPa": 132, "shear_modulus_GPa": 70.5, "young_modulus_GPa": 180, "poisson_ratio": 0.27, "elastically_stable": true, "elastic_constants_GPa": {"C11": 237, "C12": 90.1, "C13": 81.7, "C33": 213, "C44": 67.7, "C14": -2.9, "C15": 2.2}, "density_g_per_cm3": 6.94, "hydrostatic_bulk_modulus_GPa": 132, "bulk_modulus_bounds_GPa": [132, 133], "shear_modulus_bounds_GPa": [70.4, 70.7], "universal_anisotropy_index": 0.03, "bulk_over_shear_modulus": 1.88, "young_moduli_along_x_y_z_GPa": [189, 189, 172], "linear_compressibilities_along_x_y_z_per_TPa": [2.33, 2.33, 2.9], "longitudinal_sound_speed_km_per_s": 5.71, "transverse_sound_speed_km_per_s": 3.19, "mean_sound_speed_km_per_s": 3.55, "debye_temperature_K": 444, "minimum_lattice_thermal_conductivity_W_per_m_K": 1.2}, "ground_state": {"method": "r²SCAN", "program": "dft", "energy_above_hull_meV_per_atom": 99, "magnetic_order": "none"}, "notes_on_the_results": {"notes": ["The remaining notes are on the crystal's structure and ground state.", "Learned potentials relaxed some other structures of this formula and put them higher, and DFT didn't calculate them, so one may still be lower."]}, "run_times": {"this_property": ["r²SCAN relaxation in a fixed cell for the elastic constants, 5 runs (10 atoms, 162 k-points): from 6 s (1 step) to 16 s (5 steps) on 16 vCPUs (AMD EPYC), summing to 63 s."]}}